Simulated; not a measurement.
{"series": "Adsorption of fluorinating gases on Ru(0001), with a full layer of H in fcc hollows", "what_changes": "the gas", "about": "These values are gathered from the members' own records, and the series may have further members that aren't given here. A pair of members is compared in the methods that have both. The methods disagree on it if two put it in opposite orders, each by more than any stated margin, and it's otherwise too close to tell if one is within that margin. Signs are counted likewise. A percentage is null where the mean size is within the margin. Agreement between methods doesn't show that they're right.", "quantities": [{"quantity": "adsorption energy, in eV", "methods_and_checks": ["Plane-wave PAW DFT, with one adsorbate in a periodic slab's cell. A learned potential proposed the poses, r²SCAN+rVV10 relaxed the best, and the other functionals took its lowest structure, which they relaxed again on metals and left as it was elsewhere, so another form may be lower in them. Each value is for the lowest structure found in which the adsorbate stays whole, counted from the clean slab and the free adsorbate, and is negative for binding. A member that reacted in every start, or in effect in its lowest structure, is missing. Reactions weren't searched for and no barrier was calculated, so a member with no remark on a lower product may be only metastable too. Members can also differ in their cell, as each one's coverage shows, and unlike surfaces in their slab's thickness and in how fully they're ended."], "members": [{"member": "HF", "note": "1.0 per nm²; no bond to the surface; its class is unchecked against measurements", "r²SCAN+rVV10": -0.17, "rev-vdW-DF2": -0.13, "vdW-DF2": -0.13}, {"member": "NF3", "note": "1.0 per nm²; no bond to the surface; its class is unchecked against measurements", "r²SCAN+rVV10": -0.21, "rev-vdW-DF2": -0.15, "vdW-DF2": -0.17}, {"member": "SF4", "note": "1.0 per nm²; no bond to the surface; its class is unchecked against measurements", "r²SCAN+rVV10": -0.33, "rev-vdW-DF2": -0.25, "vdW-DF2": -0.27}, {"member": "SF6", "note": "1.0 per nm²; no bond to the surface; its class is unchecked against measurements", "r²SCAN+rVV10": -0.27, "rev-vdW-DF2": -0.19, "vdW-DF2": -0.23}, {"member": "ClF3", "note": "1.0 per nm²; Cl partly bonded to the surface's Ru at 3.09 Å; the search also met a lower product of a reaction, at -2.97 eV in r²SCAN+rVV10; its class is unchecked against measurements", "r²SCAN+rVV10": -0.5, "rev-vdW-DF2": -0.51}, {"member": "XeF2", "note": "1.0 per nm²; no bond to the surface; the search also met a lower product of a reaction, at -4.10 eV in r²SCAN+rVV10; its class is unchecked against measurements", "r²SCAN+rVV10": -0.31, "rev-vdW-DF2": -0.23}], "agreement": {"margin": 0.05, "all methods": {"on_each_member's_sign": {"agree": 6, "disagree": 0}, "on_each_pair's_order": {"agree": 10, "disagree": 0, "too_close_to_tell": 5}}, "rev-vdW-DF2 against r²SCAN+rVV10": {"on_each_member's_sign": {"agree": 6, "disagree": 0}, "on_each_pair's_order": {"agree": 11, "disagree": 0, "too_close_to_tell": 4}, "mean_difference": 0.055, "mean_absolute_difference_as_percent_of_the_mean_size": 19.6, "mean_absolute_difference_in_changes_between_members_as_percent_of_their_mean_size": 28.8}, "vdW-DF2 against r²SCAN+rVV10": {"on_each_member's_sign": {"agree": 4, "disagree": 0}, "on_each_pair's_order": {"agree": 4, "disagree": 0, "too_close_to_tell": 2}, "mean_difference": 0.045, "mean_absolute_difference_as_percent_of_the_mean_size": 18.4, "mean_absolute_difference_in_changes_between_members_as_percent_of_their_mean_size": 11.1}}}]}